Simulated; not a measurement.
{"material": "amorphous Ge₂₂Se₇₈", "family": "chalcogenide glasses", "design": {"Ge": 22, "As": 0, "Sb": 0, "Si": 0, "Ga": 0, "chalcogens": {"Se": 100}}, "nominal_atomic_percent": {"Ge": 22, "Se": 78.0}, "method": "One small cell of this glass, which a learned potential quenched from the melt. r²SCAN-D3 in the DFT code relaxed the atoms without spin, in a cell whose volume the potential had set, and HSE06 was run on the result. A gap lies between a cell's highest filled and lowest empty levels at Γ. The gap without tail states leaves about four orbitals per hundred atoms out of each band. The formation energy is from the elements' crystals, with no correction. The quench is many orders of magnitude faster than any real melt's, and the glass has no hydrogen or pores, so a deposited film may be denser or lighter. This composition may crystallise or unmix when it is really melted. In tests r²SCAN-D3 lowered the potential's resting cells by 20 to 75 meV/atom, so the potential's structures are approximate.", "check_against_measurements": "None of these values has been checked against measurements.", "atoms_in_the_cell": {"Ge": 17, "Se": 62}, "shows_crystalline_order": false, "formation_energy_ev_per_atom": -0.093, "r2scan_gap_ev": 0.783, "r2scan_gap_without_tail_states_ev": 1.608, "hse06_gap_ev": 1.197, "hse06_gap_without_tail_states_ev": 2.187, "relaxation": {"converged": true, "steps": 34, "energy_change_ev": -2.734, "largest_force_left_ev_per_angstrom": 0.053}, "structure_from_the_learned_potential": {"cubic_cell_side_angstrom": 13.732, "positions_angstrom": {"Ge": [[1.551, 9.023, 2.132], [8.783, 2.158, 1.543], [7.443, 8.863, 5.568], [8.496, 10.6, 12.04], [0.608, 0.257, 8.313], [10.156, 0.31, 12.893], [5.652, 13.509, 6.302], [3.753, 7.75, 8.039], [12.36, 8.267, 0.765], [5.573, 6.697, 10.235], [8.821, 7.044, 11.597], [3.063, 1.514, 5.969], [9.047, 12.074, 5.991], [5.932, 8.46, 13.29], [13.195, 1.636, 1.42], [10.883, 13.092, 9.026], [12.491, 11.602, 6.269]], "Se": [[5.11, 8.706, 1.793], [9.034, 9.046, 10.365], [10.447, 6.606, 8.238], [10.864, 11.604, 4.544], [5.266, 9.863, 5.539], [6.166, 10.666, 12.413], [10.254, 7.58, 3.669], [10.172, 1.636, 3.415], [2.619, 10.921, 3.068], [11.031, 6.119, 11.861], [7.861, 5.042, 3.148], [11.69, 9.943, 12.946], [1.801, 10.545, 7.64], [6.291, 5.624, 4.797], [1.784, 9.059, 13.499], [8.687, 10.059, 7.184], [0.314, 3.241, 13.593], [1.306, 0.684, 2.682], [9.741, 3.776, 0.047], [8.358, 8.929, 3.352], [1.89, 12.293, 9.389], [5.371, 2.127, 6.167], [10.383, 2.455, 11.916], [5.558, 8.821, 9.137], [6.776, 3.12, 2.35], [9.518, 0.283, 7.311], [10.743, 6.684, 1.514], [7.16, 12.665, 4.648], [10.189, 4.259, 8.374], [12.533, 0.909, 9.77], [2.018, 2.168, 8.022], [1.663, 8.539, 8.874], [1.26, 1.724, 12.063], [4.119, 5.523, 8.746], [11.232, 3.548, 6.401], [8.183, 0.175, 0.456], [13.118, 6.337, 5.032], [3.424, 12.921, 5.678], [4.381, 6.961, 12.261], [13.378, 4.537, 6.497], [9.296, 12.738, 10.972], [5.658, 0.747, 9.775], [7.865, 7.171, 0.021], [11.808, 10.989, 8.48], [13.49, 0.01, 6.108], [5.988, 12.548, 8.484], [4.358, 13.628, 11.551], [3.552, 1.848, 12.57], [3.872, 7.98, 5.68], [4.509, 10.964, 1.696], [0.417, 5.553, 3.041], [0.379, 9.996, 5.633], [1.968, 2.485, 4.046], [12.006, 3.043, 2.962], [12.136, 13.45, 0.396], [0.379, 7.186, 13.277], [2.353, 6.892, 2.931], [12.061, 6.958, 9.91], [7.567, 5.446, 10.342], [9.698, 10.431, 0.349], [13.054, 9.425, 2.708], [7.608, 6.648, 6.46]]}}, "structure_relaxed_by_dft": {"cubic_cell_side_angstrom": 13.732, "positions_angstrom": {"Ge": [[1.657, 9.202, 1.721], [8.65, 2.037, 2.039], [7.258, 8.549, 5.373], [8.634, 10.674, 12.037], [0.255, 0.471, 8.417], [10.551, 0.182, 13.581], [5.297, 13.321, 6.545], [3.559, 7.724, 8.132], [12.356, 8.077, 0.727], [5.454, 6.77, 10.272], [8.813, 7.07, 11.572], [2.869, 1.521, 6.06], [8.797, 11.767, 6.068], [6.024, 8.667, 13.304], [13.548, 1.705, 1.473], [10.696, 13.018, 9.137], [12.339, 11.58, 6.321]], "Se": [[5.475, 9.262, 1.82], [9.137, 9.085, 10.366], [10.874, 6.617, 8.266], [10.683, 11.567, 4.609], [5.054, 9.59, 5.384], [6.285, 10.823, 12.238], [10.373, 7.659, 3.725], [10.32, 2.029, 3.75], [2.598, 11.107, 2.734], [10.896, 5.911, 11.82], [6.509, 4.759, 2.429], [11.698, 9.758, 12.907], [1.709, 10.547, 7.598], [5.568, 5.7, 4.331], [1.525, 9.399, 13.089], [8.526, 9.638, 7.077], [0.568, 3.182, 13.676], [1.6, 0.668, 2.78], [8.899, 3.443, 0.126], [8.293, 8.817, 3.225], [1.445, 12.789, 9.91], [5.171, 1.951, 6.619], [10.846, 2.457, 12.989], [5.561, 8.719, 8.919], [6.433, 2.416, 2.762], [9.097, 13.65, 7.509], [10.811, 6.525, 1.741], [6.866, 12.486, 4.844], [11.115, 4.262, 8.152], [12.033, 1.169, 9.665], [1.62, 2.353, 7.964], [1.555, 8.689, 9.026], [1.483, 0.773, 11.581], [3.789, 5.549, 9.106], [12.14, 3.869, 6.111], [8.558, 13.578, 1.082], [0.05, 6.658, 4.721], [3.085, 12.91, 5.721], [4.406, 7.236, 12.341], [0.491, 4.975, 6.289], [9.542, 12.854, 11.315], [6.445, 0.279, 9.9], [7.991, 7.431, 0.015], [11.697, 10.975, 8.551], [13.227, 0.025, 6.209], [5.609, 12.208, 8.628], [5.143, 0.594, 11.794], [3.41, 2.035, 11.168], [3.52, 7.856, 5.738], [4.401, 11.315, 1.267], [0.867, 5.804, 2.687], [0.291, 9.976, 5.8], [2.259, 2.576, 3.995], [12.095, 3.158, 2.736], [12.576, 13.261, 0.81], [0.434, 7.303, 13.059], [2.762, 7.152, 2.311], [12.182, 7.006, 10.167], [7.493, 5.571, 10.287], [9.862, 10.598, 0.35], [13.206, 9.262, 2.612], [7.142, 6.266, 6.005]]}}, "run_times": ["a learned potential's quench at 0.5 K/ps in LAMMPS, 4 melts to a run, 4 runs (400 atoms): 4,213 to 5,123 s each on 4 vCPUs (AMD EPYC, Intel Xeon).", "a learned potential's quench of 6 small cells in LAMMPS (81 atoms): 187 s on 4 vCPUs (AMD EPYC).", "r²SCAN-D3 relaxation, 6 runs (79 to 81 atoms): 133 to 459 s each on 16 vCPUs (AMD EPYC, Intel Xeon).", "r²SCAN-D3 single point, 6 runs (79 to 81 atoms): 9 to 28 s each on 16 vCPUs (AMD EPYC, Intel Xeon).", "HSE06 single point, 6 runs (79 to 81 atoms): 31 to 62 s each on 16 vCPUs (AMD EPYC, Intel Xeon)."]}